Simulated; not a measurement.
{"material": "P2₁2₁2₁ BeO₂H₂(001) on Pm-3m Na₃OCl(100)", "family": "junctions of semiconductors and insulators", "design": {"substrate": "Na3OCl", "film": "BeO2H2", "fit": 1}, "method": "One abrupt interface between two stoichiometric slabs in vacuum, at 0 K, with the film strained to the substrate. Indices are on the axes of each space group's standard setting. Each crystal was relaxed beforehand in r²SCAN+rVV10 in VASP. The learned potential PET-MAD ranked its faces and endings, and with D3 chose the arrangement, and but for magnetic metals and some other magnets set the film's thinning and inner displacements and each slab's far face, which DFT holds as they are. r²SCAN+rVV10 in our DFT code (PAW, 480 eV, dipole correction) relaxed up to 6 Å on each side of the interface, and the same atoms of each slab alone, for up to three pairs of endings. The values are those of the pair with the highest work of separation less the cost of its two cuts, which is the potential's less what the bare slabs gain in DFT. Band edges are those of the unstrained bulk crystals in HSE06, plus any spin–orbit shift from r²SCAN in VASP, lined up by the atoms' potentials in each slab's middle, and followed to the interface along any field there.", "check_against_measurements": {"summary": "The valence offsets were compared with published measurements on 103 pairs, whatever face was measured, and the conduction offsets on 40, many of them derived from measured gaps. They were 0.91 and 0.93 eV off (root mean square). Half of the valence offsets were within 0.38 eV, but 19 missed by over 1 eV, and the worst by 3.9 eV. Sorted afterwards, those with a face that is said to be made neutral by a partly filled plane, or with a warning of a field, did no better than predicting no change, and those with a gap of over 6 eV were about 1.2 eV off. The work and the dipole are unchecked. About a fifth of the library was added after this comparison: most of its magnets, ordered alloys and semimetals, every crystal of over 24 atoms, and those with Pr, Nd or a noble gas.", "properties": {"valence offset": {"bar": "missed, with a mean error in a change of 0.92 eV, against a bar of 0.35 and 1.76 for predicting no change", "least_change_taken_as_resolved": "0.95 eV"}, "conduction offset": {"bar": "missed, with a mean error in a change of 0.70 eV, against a bar of 0.35 and 1.42 for predicting no change", "least_change_taken_as_resolved": "0.95 eV"}}}, "warnings": ["Nothing tests how far the two crystals would react in time, or whether this interface could be grown. Other faces, endings or oxygen contents can give very different values."], "caution": "Some of these results are doubtful; see the notes after them.", "substrate": {"formula": "Na3OCl", "space_group": "Pm-3m", "lattice_lengths_A": [4.433, 4.433, 4.433], "face": "(100)", "cells_in_the_ending": 1, "outer_planes_before_relaxing": "Na₂O, NaCl at 2.2 Å", "on_the_relaxed_bare_face": "each element's outermost atom lies at a depth of 0.0 Å for Na, 0.0 Å for O and 2.2 Å for Cl", "hse06_gap_eV": 3.66, "r2scan_rvv10_gap_without_spin_orbit_coupling_eV": 2.75, "spin_orbit_coupling_included": false, "bare_ionisation_energy_eV": 5.38, "bare_electron_affinity_eV": 1.72}, "film": {"formula": "BeO2H2", "space_group": "P2_12_12_1", "lattice_lengths_A": [4.432, 4.564, 6.957], "face": "(001)", "cells_in_the_ending": 1, "outer_planes_before_relaxing": "H, O at 0.4 Å, Be at 1.1 Å, OH at 1.6 Å (the cut goes through a plane of O₂H, and leaves it partly filled, with O)", "on_the_relaxed_bare_face": "each element's outermost atom lies at a depth of 0.0 Å for H, 0.5 Å for O and 1.5 Å for Be", "note": "The lattice lengths are the unstrained crystal's, and the bare levels the strained film's.", "hse06_gap_eV": 7.6, "r2scan_rvv10_gap_without_spin_orbit_coupling_eV": 6.24, "spin_orbit_coupling_included": false, "bare_ionisation_energy_eV": 8.35, "bare_electron_affinity_eV": 0.75}, "fit": "1 cell of BeO₂H₂(001) on 1 of Na₃OCl(100), with [010] along [010], in 19.6 Å² and 75 atoms; the film is strained by +0.0% and −2.9% in the plane and +2.0% along its normal", "values": {"valence_offset_eV": -2.5, "conduction_offset_eV": 1.45, "work_of_separation_J_per_m2": 1.88, "shortest_distance_across_A": 0.98, "interface_dipole_eV": 0.48, "alignment": "straddling (type I), with the lower conduction edge in Na₃OCl and the higher valence edge in Na₃OCl"}, "standard_errors": {}, "definitions": {"valence_offset_eV": "The film's valence edge less the substrate's.", "conduction_offset_eV": "The film's conduction edge less the substrate's.", "work_of_separation_J_per_m2": "The energy to part the interface into two relaxed slabs, with the film still strained.", "shortest_distance_across_A": "The shortest distance between an atom of the substrate and one of the film.", "interface_dipole_eV": "How far joining raises the film's levels against the substrate's, from where a common vacuum level puts them."}, "search": ["the learned potential PET-MAD, with D3's dispersion, relaxed 32 placings of 4 pairs of endings, and has a work of separation of 2.00 J/m² for this one", "Na₃OCl ends, before relaxing and in one cell of its face, in Na₂O, NaCl at 2.2 Å", "BeO₂H₂ ends, before relaxing and in one cell of its face, in H, O at 0.4 Å, Be at 1.1 Å, OH at 1.6 Å (the cut goes through a plane of O₂H, and leaves it partly filled, with O)", "BeO₂H₂ is chiral, and the search may have laid it in either hand"], "other_endings": ["in the same DFT with BeO₂H₂ ending in OH, Be at 0.5 Å, OH at 1.2 Å, OH at 1.6 Å, which ranks 0.07 J/m² behind: valence offset −2.12 eV, conduction offset +1.82 eV, dipole +1.05 eV and work of separation 1.75 J/m², with a bare ionisation energy of 8.55 eV for BeO₂H₂ and Be–O nearest across (its joined cell's furthest atom, of Na, moved 0.53 Å; less sure, for a field in a slab)", "in the same DFT with Na₃OCl ending in NaCl, Na₂O at 2.2 Å and BeO₂H₂ ending in OH, Be at 0.5 Å, OH at 1.2 Å, OH at 1.6 Å, which ranks 1.29 J/m² behind: valence offset −3.77 eV, conduction offset +0.17 eV, dipole +0.24 eV and work of separation 0.52 J/m², with a bare ionisation energy of 4.54 eV for Na₃OCl, a bare ionisation energy of 8.55 eV for BeO₂H₂ and O–Na nearest across (its joined cell's furthest atom, of Be, moved 0.53 Å; less sure, for a field in a slab)"], "bonding": "shortest distance across 0.98 Å (H–O, the film's atom first); contacts within 1.17 times their covalent radii and 0.7 Å of both atoms' shortest: H–O 5.1 per nm² at 0.98 Å, H–Na 5.1 per nm² at 2.27 Å, O–Na 20.4 per nm² at 2.30–2.70 Å, Be–Na 10.2 per nm² at 2.81–2.83 Å", "structure": {"cell_A": [[4.433, 0.0, 0.0], [0.0, 4.433, 0.0], [0.0, 0.0, 53.76]], "symbols": "Na Cl Na Na O Na Cl Na Na O Na Cl Na Na O Na Cl Na Na O Na Cl Na Na O H O Be H O O H Be H O O H Be H O O H Be H O O H Be H O O H Be H O O H Be H O O H Be H O O H Be H O O H Be O H", "substrate_atoms": 25, "positions_from_the_learned_potential_A": [[2.22, 2.22, 7.34], [4.42, 0.0, 7.45], [4.43, 2.22, 9.54], [2.2, 0.0, 9.54], [2.22, 2.22, 9.52], [2.21, 2.21, 11.74], [4.43, 0.01, 11.75], [0.0, 2.22, 13.95], [2.22, 0.0, 13.95], [2.22, 2.22, 13.95], [2.22, 2.22, 16.17], [0.0, 0.0, 16.17], [0.0, 2.22, 18.39], [2.22, 0.0, 18.39], [2.22, 2.22, 18.39], [2.22, 2.22, 20.6], [0.0, 0.0, 20.6], [0.0, 2.22, 22.82], [2.22, 0.0, 22.82], [2.22, 2.22, 22.82], [2.29, 2.23, 25.03], [4.36, 0.01, 24.87], [4.19, 2.3, 27.96], [1.69, 0.05, 27.14], [1.99, 2.29, 27.21], [1.15, 3.21, 46.42], [0.94, 2.44, 45.9], [2.03, 1.99, 44.96], [4.07, 2.82, 45.05], [3.21, 2.89, 44.54], [1.79, 0.74, 44.07], [0.86, 0.5, 43.92], [2.74, 3.98, 43.46], [1.61, 2.23, 42.71], [3.98, 0.19, 42.68], [1.76, 3.13, 42.41], [3.88, 1.1, 42.35], [0.48, 3.76, 41.65], [3.08, 2.67, 41.28], [4.03, 2.52, 41.08], [0.95, 0.28, 40.42], [1.88, 0.52, 40.24], [0.06, 1.53, 39.87], [1.04, 3.32, 39.28], [3.2, 0.94, 39.12], [0.98, 2.43, 38.86], [3.34, 0.07, 38.7], [2.27, 1.84, 38.11], [4.1, 2.92, 37.73], [3.16, 3.08, 37.53], [1.8, 0.88, 36.87], [0.88, 0.64, 36.69], [2.7, 4.07, 36.33], [1.71, 2.28, 35.73], [3.99, 0.22, 35.57], [1.78, 3.16, 35.31], [3.85, 1.09, 35.15], [0.49, 3.76, 34.56], [3.08, 2.67, 34.19], [4.03, 2.52, 33.98], [0.95, 0.28, 33.33], [1.88, 0.51, 33.17], [0.06, 1.53, 32.78], [1.13, 3.28, 32.11], [3.19, 0.94, 32.03], [0.98, 2.4, 31.73], [3.29, 0.01, 31.79], [2.26, 1.79, 30.92], [4.14, 2.81, 30.74], [3.22, 3.06, 30.47], [1.94, 0.85, 29.68], [0.62, 0.33, 29.1], [3.09, 4.33, 29.57], [4.23, 0.08, 28.55], [2.01, 1.98, 28.14]], "relaxed_positions_A": [[2.22, 2.22, 7.34], [4.42, 0.0, 7.45], [4.43, 2.22, 9.54], [2.2, 0.0, 9.54], [2.22, 2.22, 9.52], [2.21, 2.21, 11.74], [4.43, 0.01, 11.75], [0.0, 2.22, 13.95], [2.22, 0.0, 13.95], [2.22, 2.22, 13.95], [2.22, 2.22, 16.17], [0.0, 0.0, 16.17], [0.0, 2.22, 18.39], [2.22, 0.0, 18.39], [2.22, 2.22, 18.39], [2.22, 2.22, 20.6], [0.0, 0.0, 20.6], [0.0, 2.22, 22.82], [2.22, 0.0, 22.82], [2.22, 2.22, 22.82], [2.3, 2.24, 25.04], [4.35, -0.0, 24.92], [4.21, 2.3, 27.94], [1.7, 0.05, 27.14], [2.01, 2.29, 27.25], [1.16, 3.21, 46.43], [0.95, 2.43, 45.92], [2.04, 1.99, 44.98], [4.08, 2.82, 45.07], [3.22, 2.89, 44.56], [1.8, 0.74, 44.08], [0.87, 0.49, 43.94], [2.75, 3.98, 43.48], [1.62, 2.22, 42.72], [3.99, 0.19, 42.7], [1.77, 3.13, 42.42], [3.89, 1.1, 42.37], [0.49, 3.75, 41.67], [3.09, 2.67, 41.3], [4.04, 2.52, 41.1], [0.96, 0.28, 40.44], [1.89, 0.52, 40.26], [0.07, 1.53, 39.89], [1.05, 3.32, 39.3], [3.21, 0.94, 39.13], [0.99, 2.43, 38.88], [3.35, 0.07, 38.71], [2.28, 1.84, 38.12], [4.11, 2.92, 37.75], [3.17, 3.07, 37.55], [1.81, 0.88, 36.89], [0.89, 0.64, 36.71], [2.71, 4.07, 36.35], [1.72, 2.28, 35.75], [4.01, 0.22, 35.59], [1.79, 3.16, 35.33], [3.86, 1.09, 35.17], [0.5, 3.75, 34.58], [3.09, 2.67, 34.21], [4.04, 2.52, 34.0], [0.96, 0.28, 33.35], [1.9, 0.5, 33.18], [0.07, 1.53, 32.8], [1.13, 3.28, 32.14], [3.2, 0.94, 32.05], [0.99, 2.4, 31.75], [3.3, 0.01, 31.78], [2.26, 1.79, 30.93], [4.15, 2.81, 30.75], [3.23, 3.06, 30.49], [1.94, 0.85, 29.7], [0.61, 0.32, 29.11], [3.09, 4.32, 29.58], [4.23, 0.08, 28.55], [2.02, 1.96, 28.17]], "largest_force_eV_per_A": 0.071}, "notes_on_the_results": {"warnings": ["The slab of BeO₂H₂ carries a field, by which its levels are put 0.24 eV higher at the interface than in its middle. The values are less sure for that.", "BeO₂H₂'s bare levels, and so the dipole, are those of its partly filled plane, and may be far from a real surface's. So may the line-up, where the crystals hardly bond.", "The joined cell has rearranged, moving an atom of H in BeO₂H₂ by 2.7 Å, and another search could end elsewhere.", "The crystals have begun to react or mix, and the values include that. These atoms have lost at least half of their shortest bonds to their own crystal, and are bonded to the other: 1 O of BeO₂H₂ (from H to Na) and 1 H of BeO₂H₂ (from O to O)."]}, "run_times": ["structure search with the learned potential PET-MAD and D3 (75 atoms): 298 s on 16 vCPUs (AMD EPYC).", "r²SCAN+rVV10 potentials and edges of a bulk crystal in our DFT code, 2 runs (5 to 20 atoms): 4 to 7 s each on 16 vCPUs (AMD EPYC).", "HSE06 band edges of a bulk crystal in our DFT code, 2 runs (5 to 20 atoms): 7 to 13 s each on 16 vCPUs (AMD EPYC, Intel Xeon).", "r²SCAN+rVV10 relaxation of a slab in our DFT code, 7 runs (25 to 75 atoms): 21 to 208 s each on 16 vCPUs (Intel Xeon).", "r²SCAN+rVV10 single point of a slab in our DFT code, 7 runs (25 to 75 atoms): 17 to 80 s each on 16 vCPUs (Intel Xeon)."]}